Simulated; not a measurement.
{"material": "F-43m BAs(110) on Pnma SrCaGe(001)", "family": "junctions of semiconductors and insulators", "design": {"substrate": "SrCaGe", "film": "BAs", "fit": 1}, "method": "One abrupt interface between two stoichiometric slabs in vacuum, at 0 K, with the film strained to the substrate. Indices are on the axes of each space group's standard setting. Each crystal was relaxed beforehand in r²SCAN+rVV10 in VASP. The learned potential PET-MAD ranked its faces and endings, and with D3 chose the arrangement, and but for magnetic metals and some other magnets set the film's thinning and inner displacements and each slab's far face, which DFT holds as they are. r²SCAN+rVV10 in our DFT code (PAW, 480 eV, dipole correction) relaxed up to 6 Å on each side of the interface, and the same atoms of each slab alone, for up to three pairs of endings. The values are those of the pair with the highest work of separation less the cost of its two cuts, which is the potential's less what the bare slabs gain in DFT. Band edges are those of the unstrained bulk crystals in HSE06, plus any spin–orbit shift from r²SCAN in VASP, lined up by the atoms' potentials in each slab's middle, and followed to the interface along any field there.", "check_against_measurements": {"summary": "The valence offsets were compared with published measurements on 103 pairs, whatever face was measured, and the conduction offsets on 40, many of them derived from measured gaps. They were 0.91 and 0.93 eV off (root mean square). Half of the valence offsets were within 0.38 eV, but 19 missed by over 1 eV, and the worst by 3.9 eV. Sorted afterwards, those with a face that is said to be made neutral by a partly filled plane, or with a warning of a field, did no better than predicting no change, and those with a gap of over 6 eV were about 1.2 eV off. The work and the dipole are unchecked. About a fifth of the library was added after this comparison: most of its magnets, ordered alloys and semimetals, every crystal of over 24 atoms, and those with Pr, Nd or a noble gas.", "properties": {"valence offset": {"bar": "missed, with a mean error in a change of 0.92 eV, against a bar of 0.35 and 1.76 for predicting no change", "least_change_taken_as_resolved": "0.95 eV"}, "conduction offset": {"bar": "missed, with a mean error in a change of 0.70 eV, against a bar of 0.35 and 1.42 for predicting no change", "least_change_taken_as_resolved": "0.95 eV"}}}, "known_limit": "Our DFT code often warns that a k-mesh, which is shifted off Γ, lacks the crystal's symmetry. For 107 bulk crystals with that warning, the HSE06 gaps were within 0.1 eV of VASP's. Its effect on the slabs is untested.", "warnings": ["Nothing tests how far the two crystals would react in time, or whether this interface could be grown. Other faces, endings or oxygen contents can give very different values."], "caution": "Some of these results are doubtful; see the notes after them.", "substrate": {"formula": "SrCaGe", "space_group": "Pnma", "lattice_lengths_A": [8.089, 4.923, 9.116], "face": "(001)", "cells_in_the_ending": 1, "outer_planes_before_relaxing": "Sr, CaGe at 0.8 Å, CaGe at 2.5 Å", "on_the_relaxed_bare_face": "each element's outermost atom lies at a depth of 0.0 Å for Sr, 0.8 Å for Ca and 0.8 Å for Ge", "hse06_gap_eV": 0.86, "r2scan_rvv10_gap_without_spin_orbit_coupling_eV": 0.73, "spin_orbit_coupling_included": true, "bare_ionisation_energy_eV": 2.68, "bare_electron_affinity_eV": 1.82}, "film": {"formula": "BAs", "space_group": "F-43m", "lattice_lengths_A": [4.78, 4.78, 4.78], "face": "(110)", "cells_in_the_ending": 1, "outer_planes_before_relaxing": "BAs, BAs at 1.7 Å", "on_the_relaxed_bare_face": "each element's outermost atom lies at a depth of 0.0 Å for As and 0.5 Å for B", "note": "The lattice lengths are the unstrained crystal's, and the bare levels the strained film's.", "hse06_gap_eV": 1.75, "r2scan_rvv10_gap_without_spin_orbit_coupling_eV": 1.34, "spin_orbit_coupling_included": true, "bare_ionisation_energy_eV": 5.4, "bare_electron_affinity_eV": 3.64}, "fit": "5 cells of BAs(110) on 2 of SrCaGe(001), with [001] along [010], in 79.6 Å² and 200 atoms; the film is strained by +3.0% and −4.3% in the plane and −0.2% along its normal", "values": {"valence_offset_eV": -0.33, "conduction_offset_eV": 0.57, "work_of_separation_J_per_m2": 0.92, "shortest_distance_across_A": 2.53, "interface_dipole_eV": 2.39, "alignment": "straddling (type I), with the lower conduction edge in SrCaGe and the higher valence edge in SrCaGe"}, "standard_errors": {}, "definitions": {"valence_offset_eV": "The film's valence edge less the substrate's.", "conduction_offset_eV": "The film's conduction edge less the substrate's.", "work_of_separation_J_per_m2": "The energy to part the interface into two relaxed slabs, with the film still strained.", "shortest_distance_across_A": "The shortest distance between an atom of the substrate and one of the film.", "interface_dipole_eV": "How far joining raises the film's levels against the substrate's, from where a common vacuum level puts them."}, "search": ["the learned potential PET-MAD, with D3's dispersion, relaxed 32 placings, and has a work of separation of 1.11 J/m² for this one", "SrCaGe ends, before relaxing and in one cell of its face, in Sr, CaGe at 0.8 Å, CaGe at 2.5 Å", "BAs ends, before relaxing and in one cell of its face, in BAs, BAs at 1.7 Å"], "other_endings": [], "bonding": "shortest distance across 2.53 Å (B–Ge, the film's atom first); contacts within 1.17 times their covalent radii and 0.7 Å of both atoms' shortest: As–Ge 1.3 per nm² at 2.57 Å, As–Ca 3.8 per nm² at 2.81–3.28 Å, B–Sr 2.5 per nm² at 2.84–2.85 Å, B–Ca 1.3 per nm² at 2.87 Å, As–Sr 6.3 per nm² at 3.02–3.53 Å", "structure": {"cell_A": [[4.923, 0.0, 0.0], [0.0, 16.178, 0.0], [0.0, 0.0, 60.48]], "symbols": "Sr Ge Ca Ca Ge Sr Sr Ge Ca Ca Ge Sr Sr Ge Ca Ca Ge Sr Sr Ge Ca Ca Ge Sr Sr Ge Ca Ca Ge Sr Sr Ge Ca Ca Ge Sr Sr Ge Ca Ca Ge Sr Sr Ge Ca Ca Ge Sr Sr Ge Ca Ca Ge Sr Sr Ge Ca Ca Ge Sr B As B As B As B As B As B As B As B As B As B As B As B As B As B As B As B As B As B As B As B As B As B As B As B As B As B As B As B As B As B As B As B As B As B As B As B As B As B As B As B As B As B As B As B As B As B As B As B As B As B As B As B As B As B As B As B As B As B As B As B As B As B As B As B As B As B As B As B As B As B As", "substrate_atoms": 60, "positions_from_the_learned_potential_A": [[3.69, 3.72, 7.6], [1.23, 1.97, 8.44], [1.23, 7.1, 8.42], [3.69, 1.13, 9.9], [3.69, 6.14, 10.04], [1.23, 3.94, 10.84], [1.23, 7.97, 12.11], [3.69, 2.16, 12.79], [3.69, 5.24, 13.08], [1.23, 2.85, 14.44], [1.23, 5.93, 14.73], [3.69, 0.17, 15.39], [3.69, 4.22, 16.69], [1.23, 1.89, 17.35], [1.23, 6.89, 17.64], [3.69, 1.19, 19.0], [3.69, 6.2, 19.29], [1.23, 3.87, 19.95], [1.23, 7.91, 21.25], [3.69, 2.16, 21.91], [3.69, 5.24, 22.2], [1.23, 2.85, 23.55], [1.23, 5.93, 23.84], [3.65, 0.18, 24.48], [3.76, 4.16, 25.81], [1.21, 1.85, 26.41], [1.37, 6.95, 27.01], [3.65, 0.98, 28.1], [3.97, 5.97, 28.41], [1.25, 3.73, 29.04], [3.69, 11.81, 7.6], [1.23, 10.06, 8.44], [1.23, 15.19, 8.42], [3.69, 9.22, 9.9], [3.69, 14.23, 10.04], [1.23, 12.03, 10.84], [1.23, 16.06, 12.11], [3.69, 10.25, 12.79], [3.69, 13.33, 13.08], [1.23, 10.94, 14.44], [1.23, 14.02, 14.73], [3.69, 8.26, 15.39], [3.69, 12.31, 16.69], [1.23, 9.98, 17.35], [1.23, 14.98, 17.64], [3.69, 9.28, 19.0], [3.69, 14.29, 19.29], [1.23, 11.96, 19.95], [1.23, 16.0, 21.25], [3.69, 10.25, 21.91], [3.69, 13.33, 22.2], [1.23, 10.94, 23.55], [1.23, 14.02, 23.84], [3.75, 8.23, 24.56], [3.63, 12.2, 25.74], [1.21, 9.97, 26.49], [1.12, 15.05, 26.69], [3.69, 9.26, 28.27], [3.53, 14.14, 28.09], [1.11, 12.17, 28.92], [1.8, 1.65, 52.34], [0.76, 0.03, 52.88], [4.54, 0.03, 51.06], [3.32, 1.65, 51.05], [2.08, 1.65, 49.35], [0.83, 0.03, 49.37], [4.54, 0.03, 47.68], [3.29, 1.65, 47.68], [2.08, 1.65, 46.0], [0.83, 0.03, 46.0], [4.54, 0.03, 44.31], [3.29, 1.65, 44.31], [2.08, 1.65, 42.63], [0.83, 0.03, 42.63], [4.54, 0.03, 40.94], [3.29, 1.65, 40.94], [2.08, 1.65, 39.25], [0.83, 0.03, 39.25], [4.54, 0.03, 37.57], [3.29, 1.65, 37.57], [2.08, 1.65, 35.88], [0.83, 0.03, 35.88], [4.54, 0.03, 34.21], [3.29, 1.64, 34.22], [2.04, 1.65, 32.58], [0.84, 0.03, 32.49], [4.36, 0.07, 31.09], [3.23, 1.68, 30.85], [1.8, 4.88, 52.34], [0.76, 3.27, 52.88], [4.54, 3.26, 51.06], [3.32, 4.88, 51.05], [2.08, 4.88, 49.35], [0.83, 3.27, 49.37], [4.54, 3.27, 47.68], [3.29, 4.89, 47.68], [2.08, 4.88, 46.0], [0.83, 3.27, 46.0], [4.54, 3.27, 44.31], [3.29, 4.89, 44.31], [2.08, 4.88, 42.63], [0.83, 3.27, 42.63], [4.54, 3.27, 40.94], [3.29, 4.89, 40.94], [2.08, 4.88, 39.25], [0.83, 3.27, 39.25], [4.54, 3.27, 37.57], [3.29, 4.89, 37.57], [2.08, 4.88, 35.88], [0.83, 3.27, 35.88], [4.51, 3.27, 34.24], [3.28, 4.9, 34.2], [2.01, 4.91, 32.57], [0.84, 3.27, 32.57], [4.35, 3.27, 31.17], [3.29, 4.9, 30.89], [1.8, 8.12, 52.34], [0.76, 6.5, 52.88], [4.54, 6.5, 51.06], [3.32, 8.12, 51.05], [2.08, 8.12, 49.35], [0.83, 6.5, 49.37], [4.54, 6.5, 47.68], [3.29, 8.12, 47.68], [2.08, 8.12, 46.0], [0.83, 6.5, 46.0], [4.54, 6.5, 44.31], [3.29, 8.12, 44.31], [2.08, 8.12, 42.63], [0.83, 6.5, 42.63], [4.54, 6.5, 40.94], [3.29, 8.12, 40.94], [2.08, 8.12, 39.25], [0.83, 6.5, 39.25], [4.54, 6.5, 37.57], [3.29, 8.12, 37.57], [2.08, 8.12, 35.88], [0.83, 6.5, 35.88], [4.53, 6.5, 34.18], [3.29, 8.11, 34.21], [2.07, 8.1, 32.56], [0.81, 6.53, 32.43], [4.42, 6.52, 30.8], [3.2, 8.13, 30.81], [1.8, 11.35, 52.34], [0.76, 9.74, 52.88], [4.54, 9.74, 51.06], [3.32, 11.36, 51.05], [2.08, 11.35, 49.35], [0.83, 9.74, 49.37], [4.54, 9.74, 47.68], [3.29, 11.36, 47.68], [2.08, 11.36, 46.0], [0.83, 9.74, 46.0], [4.54, 9.74, 44.31], [3.29, 11.36, 44.31], [2.08, 11.36, 42.63], [0.83, 9.74, 42.63], [4.54, 9.74, 40.94], [3.29, 11.36, 40.94], [2.08, 11.36, 39.25], [0.83, 9.74, 39.25], [4.54, 9.74, 37.57], [3.29, 11.36, 37.57], [2.08, 11.36, 35.88], [0.83, 9.74, 35.88], [4.53, 9.73, 34.23], [3.31, 11.35, 34.21], [2.07, 11.34, 32.56], [0.87, 9.72, 32.54], [4.37, 9.68, 31.17], [3.34, 11.31, 30.8], [1.8, 14.59, 52.34], [0.76, 12.97, 52.88], [4.54, 12.97, 51.06], [3.32, 14.59, 51.05], [2.08, 14.59, 49.35], [0.83, 12.97, 49.37], [4.54, 12.97, 47.68], [3.29, 14.59, 47.68], [2.08, 14.59, 46.0], [0.83, 12.97, 46.0], [4.54, 12.97, 44.31], [3.29, 14.59, 44.31], [2.08, 14.59, 42.63], [0.83, 12.97, 42.63], [4.54, 12.97, 40.94], [3.29, 14.59, 40.94], [2.08, 14.59, 39.25], [0.83, 12.97, 39.25], [4.54, 12.97, 37.57], [3.29, 14.59, 37.57], [2.08, 14.59, 35.88], [0.83, 12.97, 35.88], [4.54, 12.97, 34.22], [3.3, 14.6, 34.18], [2.06, 14.6, 32.48], [0.89, 12.97, 32.53], [4.37, 12.95, 31.19], [3.37, 14.58, 30.7]], "relaxed_positions_A": [[3.69, 3.72, 7.6], [1.23, 1.97, 8.44], [1.23, 7.1, 8.42], [3.69, 1.13, 9.9], [3.69, 6.14, 10.04], [1.23, 3.94, 10.84], [1.23, 7.97, 12.11], [3.69, 2.16, 12.79], [3.69, 5.24, 13.08], [1.23, 2.85, 14.44], [1.23, 5.93, 14.73], [3.69, 0.17, 15.39], [3.69, 4.22, 16.69], [1.23, 1.89, 17.35], [1.23, 6.89, 17.64], [3.69, 1.19, 19.0], [3.69, 6.2, 19.29], [1.23, 3.87, 19.95], [1.23, 7.91, 21.25], [3.69, 2.16, 21.91], [3.69, 5.24, 22.2], [1.23, 2.85, 23.55], [1.23, 5.93, 23.84], [3.64, 0.19, 24.47], [3.74, 4.17, 25.8], [1.15, 1.83, 26.42], [1.36, 6.97, 26.88], [3.59, 0.97, 28.09], [3.94, 6.03, 28.35], [1.19, 3.86, 29.01], [3.69, 11.81, 7.6], [1.23, 10.06, 8.44], [1.23, 15.19, 8.42], [3.69, 9.22, 9.9], [3.69, 14.23, 10.04], [1.23, 12.03, 10.84], [1.23, 16.06, 12.11], [3.69, 10.25, 12.79], [3.69, 13.33, 13.08], [1.23, 10.94, 14.44], [1.23, 14.02, 14.73], [3.69, 8.26, 15.39], [3.69, 12.31, 16.69], [1.23, 9.98, 17.35], [1.23, 14.98, 17.64], [3.69, 9.28, 19.0], [3.69, 14.29, 19.29], [1.23, 11.96, 19.95], [1.23, 16.0, 21.25], [3.69, 10.25, 21.91], [3.69, 13.33, 22.2], [1.23, 10.94, 23.55], [1.23, 14.02, 23.84], [3.74, 8.26, 24.53], [3.59, 12.19, 25.77], [1.21, 9.95, 26.42], [1.08, 15.0, 26.72], [3.68, 9.21, 28.25], [3.47, 14.07, 28.18], [1.0, 11.95, 28.99], [1.87, 1.61, 52.33], [0.83, -0.0, 52.87], [4.61, -0.0, 51.05], [3.39, 1.61, 51.04], [2.14, 1.61, 49.34], [0.89, -0.0, 49.36], [4.61, -0.0, 47.68], [3.36, 1.62, 47.68], [2.15, 1.62, 45.99], [0.9, -0.0, 45.99], [4.61, -0.0, 44.3], [3.36, 1.62, 44.3], [2.15, 1.62, 42.62], [0.9, -0.0, 42.62], [4.61, -0.0, 40.93], [3.36, 1.62, 40.93], [2.15, 1.62, 39.25], [0.9, -0.0, 39.25], [4.61, -0.0, 37.56], [3.36, 1.62, 37.56], [2.15, 1.62, 35.87], [0.9, -0.0, 35.87], [4.59, -0.0, 34.2], [3.36, 1.61, 34.2], [2.1, 1.61, 32.58], [0.88, 0.01, 32.49], [4.41, 0.05, 31.05], [3.27, 1.66, 30.84], [1.87, 4.85, 52.33], [0.83, 3.23, 52.87], [4.61, 3.23, 51.05], [3.39, 4.85, 51.04], [2.14, 4.85, 49.34], [0.89, 3.23, 49.36], [4.61, 3.23, 47.68], [3.36, 4.85, 47.68], [2.15, 4.85, 45.99], [0.9, 3.23, 45.99], [4.61, 3.23, 44.3], [3.36, 4.85, 44.3], [2.15, 4.85, 42.62], [0.9, 3.23, 42.62], [4.61, 3.23, 40.93], [3.36, 4.85, 40.93], [2.15, 4.85, 39.25], [0.9, 3.23, 39.25], [4.61, 3.23, 37.56], [3.36, 4.85, 37.56], [2.15, 4.85, 35.87], [0.9, 3.23, 35.87], [4.58, 3.24, 34.23], [3.36, 4.87, 34.19], [2.09, 4.86, 32.55], [0.9, 3.24, 32.56], [4.39, 3.24, 31.2], [3.36, 4.86, 30.85], [1.87, 8.09, 52.33], [0.83, 6.47, 52.87], [4.61, 6.47, 51.05], [3.39, 8.09, 51.04], [2.14, 8.08, 49.34], [0.89, 6.47, 49.36], [4.61, 6.47, 47.68], [3.36, 8.09, 47.68], [2.15, 8.09, 45.99], [0.9, 6.47, 45.99], [4.61, 6.47, 44.3], [3.36, 8.09, 44.3], [2.15, 8.09, 42.62], [0.9, 6.47, 42.62], [4.61, 6.47, 40.93], [3.36, 8.09, 40.93], [2.15, 8.09, 39.25], [0.9, 6.47, 39.25], [4.61, 6.47, 37.56], [3.36, 8.09, 37.56], [2.15, 8.09, 35.87], [0.9, 6.47, 35.87], [4.6, 6.48, 34.16], [3.35, 8.08, 34.18], [2.13, 8.08, 32.52], [0.88, 6.49, 32.41], [4.48, 6.49, 30.78], [3.28, 8.11, 30.81], [1.87, 11.32, 52.33], [0.83, 9.7, 52.87], [4.61, 9.7, 51.05], [3.39, 11.32, 51.04], [2.14, 11.32, 49.34], [0.89, 9.7, 49.36], [4.61, 9.7, 47.68], [3.36, 11.32, 47.68], [2.15, 11.32, 45.99], [0.9, 9.71, 45.99], [4.61, 9.7, 44.3], [3.36, 11.32, 44.3], [2.15, 11.32, 42.62], [0.9, 9.71, 42.62], [4.61, 9.7, 40.93], [3.36, 11.32, 40.93], [2.15, 11.32, 39.25], [0.9, 9.71, 39.25], [4.61, 9.7, 37.56], [3.36, 11.32, 37.56], [2.15, 11.32, 35.87], [0.9, 9.71, 35.87], [4.61, 9.69, 34.19], [3.38, 11.31, 34.19], [2.15, 11.31, 32.55], [0.92, 9.69, 32.48], [4.54, 9.67, 30.94], [3.37, 11.27, 30.79], [1.87, 14.56, 52.33], [0.83, 12.94, 52.87], [4.61, 12.94, 51.05], [3.39, 14.56, 51.04], [2.14, 14.56, 49.34], [0.89, 12.94, 49.36], [4.61, 12.94, 47.68], [3.36, 14.56, 47.68], [2.15, 14.56, 45.99], [0.9, 12.94, 45.99], [4.61, 12.94, 44.3], [3.36, 14.56, 44.3], [2.15, 14.56, 42.62], [0.9, 12.94, 42.62], [4.61, 12.94, 40.93], [3.36, 14.56, 40.93], [2.15, 14.56, 39.25], [0.9, 12.94, 39.25], [4.61, 12.94, 37.56], [3.36, 14.56, 37.56], [2.15, 14.56, 35.87], [0.9, 12.94, 35.87], [4.59, 12.94, 34.22], [3.36, 14.56, 34.15], [2.11, 14.57, 32.46], [0.93, 12.93, 32.54], [4.4, 12.92, 31.19], [3.42, 14.55, 30.7]], "largest_force_eV_per_A": 0.045}, "notes_on_the_results": {"warnings": ["The joined cell has next to no gap in r²SCAN, so the offsets depend on how the states there are filled."]}, "run_times": ["structure search with the learned potential PET-MAD and D3 (200 atoms): 568 s on 16 vCPUs (AMD EPYC).", "r²SCAN+rVV10 potentials and edges of a bulk crystal in our DFT code, 2 runs (2 to 12 atoms): 4 to 16 s each on 16 vCPUs (AMD EPYC).", "HSE06 band edges of a bulk crystal in our DFT code, 2 runs (2 to 12 atoms): 8 to 9 s each on 16 vCPUs (AMD EPYC, Intel Xeon).", "r²SCAN+rVV10 relaxation of a slab in our DFT code, 3 runs (60 to 200 atoms): 37 to 2,201 s each on 16 vCPUs (AMD EPYC).", "r²SCAN+rVV10 single point of a slab in our DFT code, 3 runs (60 to 200 atoms): 43 to 586 s each on 16 vCPUs (AMD EPYC)."]}